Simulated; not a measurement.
{"material": "Pna2₁ ZnCl₂(010) on F-43m ZnTe(110)", "family": "junctions of semiconductors and insulators", "design": {"substrate": "ZnTe", "film": "ZnCl2", "fit": 1}, "method": "One abrupt interface between two stoichiometric slabs in vacuum, at 0 K, with the film strained to the substrate. Indices are on the axes of each space group's standard setting. Each crystal was relaxed beforehand in r²SCAN+rVV10 in VASP. The learned potential PET-MAD ranked its faces and endings, and with D3 chose the arrangement, and but for magnetic metals and some other magnets set the film's thinning and inner displacements and each slab's far face, which DFT holds as they are. r²SCAN+rVV10 in our DFT code (PAW, 480 eV, dipole correction) relaxed up to 6 Å on each side of the interface, and the same atoms of each slab alone, for up to three pairs of endings. The values are those of the pair with the highest work of separation less the cost of its two cuts, which is the potential's less what the bare slabs gain in DFT. Band edges are those of the unstrained bulk crystals in HSE06, plus any spin–orbit shift from r²SCAN in VASP, lined up by the atoms' potentials in each slab's middle, and followed to the interface along any field there.", "check_against_measurements": {"summary": "The valence offsets were compared with published measurements on 103 pairs, whatever face was measured, and the conduction offsets on 40, many of them derived from measured gaps. They were 0.91 and 0.93 eV off (root mean square). Half of the valence offsets were within 0.38 eV, but 19 missed by over 1 eV, and the worst by 3.9 eV. Sorted afterwards, those with a face that is said to be made neutral by a partly filled plane, or with a warning of a field, did no better than predicting no change, and those with a gap of over 6 eV were about 1.2 eV off. The work and the dipole are unchecked. About a fifth of the library was added after this comparison: most of its magnets, ordered alloys and semimetals, every crystal of over 24 atoms, and those with Pr, Nd or a noble gas.", "properties": {"valence offset": {"bar": "missed, with a mean error in a change of 0.92 eV, against a bar of 0.35 and 1.76 for predicting no change", "least_change_taken_as_resolved": "0.95 eV"}, "conduction offset": {"bar": "missed, with a mean error in a change of 0.70 eV, against a bar of 0.35 and 1.42 for predicting no change", "least_change_taken_as_resolved": "0.95 eV"}}}, "known_limit": "Our DFT code often warns that a k-mesh, which is shifted off Γ, lacks the crystal's symmetry. For 107 bulk crystals with that warning, the HSE06 gaps were within 0.1 eV of VASP's. Its effect on the slabs is untested.", "warnings": ["Nothing tests how far the two crystals would react in time, or whether this interface could be grown. Other faces, endings or oxygen contents can give very different values."], "caution": "Some of these results are doubtful; see the notes after them.", "substrate": {"formula": "ZnTe", "space_group": "F-43m", "lattice_lengths_A": [6.085, 6.085, 6.085], "face": "(110)", "cells_in_the_ending": 1, "outer_planes_before_relaxing": "ZnTe, ZnTe at 2.2 Å", "on_the_relaxed_bare_face": "each element's outermost atom lies at a depth of 0.0 Å for Te and 0.7 Å for Zn", "hse06_gap_eV": 2.03, "r2scan_rvv10_gap_without_spin_orbit_coupling_eV": 1.83, "spin_orbit_coupling_included": true, "bare_ionisation_energy_eV": 5.37, "bare_electron_affinity_eV": 3.34}, "film": {"formula": "ZnCl2", "space_group": "Pna2_1", "lattice_lengths_A": [6.367, 7.531, 6.056], "face": "(010)", "cells_in_the_ending": 1, "outer_planes_before_relaxing": "ZnCl₂, ZnCl₂ at 1.9 Å", "on_the_relaxed_bare_face": "each element's outermost atom lies at a depth of 0.0 Å for Cl and 0.8 Å for Zn", "note": "The lattice lengths are the unstrained crystal's, and the bare levels the strained film's.", "hse06_gap_eV": 5.57, "r2scan_rvv10_gap_without_spin_orbit_coupling_eV": 4.61, "spin_orbit_coupling_included": true, "bare_ionisation_energy_eV": 9.12, "bare_electron_affinity_eV": 3.55}, "fit": "2 cells of ZnCl₂(010) on 3 of ZnTe(110), with [001] along [001], in 78.6 Å² and 114 atoms; the film is strained by +1.4% and +0.5% in the plane and −0.7% along its normal", "values": {"valence_offset_eV": -2.5, "conduction_offset_eV": 1.03, "work_of_separation_J_per_m2": 0.41, "shortest_distance_across_A": 2.33, "interface_dipole_eV": 1.25, "alignment": "straddling (type I), with the lower conduction edge in ZnTe and the higher valence edge in ZnTe"}, "standard_errors": {}, "definitions": {"valence_offset_eV": "The film's valence edge less the substrate's.", "conduction_offset_eV": "The film's conduction edge less the substrate's.", "work_of_separation_J_per_m2": "The energy to part the interface into two relaxed slabs, with the film still strained.", "shortest_distance_across_A": "The shortest distance between an atom of the substrate and one of the film.", "interface_dipole_eV": "How far joining raises the film's levels against the substrate's, from where a common vacuum level puts them."}, "search": ["the learned potential PET-MAD, with D3's dispersion, relaxed 32 placings of 2 pairs of endings, and has a work of separation of 0.43 J/m² for this one", "ZnTe ends, before relaxing and in one cell of its face, in ZnTe, ZnTe at 2.2 Å", "ZnCl₂ ends, before relaxing and in one cell of its face, in ZnCl₂, ZnCl₂ at 1.9 Å"], "other_endings": ["in the same DFT with ZnCl₂ ending in another arrangement of the same planes, which ranks 0.15 J/m² behind: valence offset −2.55 eV, conduction offset +0.98 eV, dipole +1.85 eV and work of separation 0.25 J/m², with a bare ionisation energy of 9.77 eV for ZnCl₂ and Cl–Zn nearest across (its joined cell's furthest atom, of Cl, moved 2.30 Å; less sure, for a rearranged joined cell and a rearranged bare slab)"], "bonding": "shortest distance across 2.33 Å (Cl–Zn, the film's atom first); contacts within 1.17 times their covalent radii and 0.7 Å of both atoms' shortest: Cl–Zn 2.5 per nm² at 2.33–2.36 Å, Zn–Te 2.5 per nm² at 2.63–2.67 Å", "structure": {"cell_A": [[0.0, 6.085, 0.0], [-12.909, 0.0, 0.0], [0.0, 0.0, 50.4]], "symbols": "Zn Te Zn Te Zn Te Zn Te Zn Te Zn Te Zn Te Zn Te Zn Te Zn Te Zn Te Zn Te Zn Te Zn Te Zn Te Zn Te Zn Te Zn Te Zn Te Zn Te Zn Te Zn Te Zn Te Zn Te Zn Te Zn Te Zn Te Zn Cl Cl Cl Cl Zn Zn Cl Cl Cl Cl Zn Zn Cl Cl Cl Cl Zn Zn Cl Cl Cl Cl Zn Zn Cl Cl Cl Cl Zn Zn Cl Cl Cl Cl Zn Zn Cl Cl Cl Cl Zn Zn Cl Cl Cl Cl Zn Zn Cl Cl Cl Cl Zn Zn Cl Cl Cl Cl Zn", "substrate_atoms": 54, "positions_from_the_learned_potential_A": [[-8.61, 5.62, 7.23], [-6.46, 4.4, 6.5], [-6.46, 3.06, 8.76], [-8.61, 1.53, 8.87], [-8.61, 6.07, 11.01], [-6.45, 4.55, 10.97], [-6.45, 3.04, 13.14], [-8.61, 1.52, 13.14], [-8.61, 0.0, 15.29], [-6.45, 4.56, 15.29], [-6.45, 3.04, 17.44], [-8.61, 1.52, 17.44], [-8.63, 6.08, 19.58], [-6.47, 4.6, 19.52], [-6.46, 3.16, 21.71], [-8.57, 1.54, 21.7], [-8.47, 6.03, 23.75], [-6.42, 4.46, 23.92], [-4.31, 5.62, 7.23], [-2.15, 4.4, 6.5], [-2.15, 3.06, 8.76], [-4.31, 1.53, 8.87], [-4.3, 6.07, 11.01], [-2.15, 4.55, 10.97], [-2.15, 3.04, 13.14], [-4.3, 1.52, 13.14], [-4.3, 0.0, 15.29], [-2.15, 4.56, 15.29], [-2.15, 3.04, 17.44], [-4.3, 1.52, 17.44], [-4.29, 6.06, 19.55], [-2.12, 4.55, 19.6], [-2.17, 3.02, 21.76], [-4.34, 1.59, 21.59], [-4.49, 0.03, 23.63], [-2.33, 4.59, 23.89], [-0.01, 5.62, 7.23], [-10.76, 4.4, 6.5], [-10.76, 3.06, 8.76], [-0.0, 1.53, 8.87], [-12.91, 6.07, 11.01], [-10.76, 4.55, 10.97], [-10.76, 3.04, 13.14], [0.0, 1.52, 13.14], [0.0, 0.0, 15.29], [-10.76, 4.56, 15.29], [-10.76, 3.04, 17.44], [0.0, 1.52, 17.44], [-12.89, 0.01, 19.61], [-10.77, 4.53, 19.64], [-10.71, 3.0, 21.83], [-12.9, 1.48, 21.85], [-12.9, 5.65, 23.65], [-10.63, 4.45, 24.07], [-5.85, 2.23, 43.06], [-6.49, 0.41, 43.9], [-3.95, 3.37, 43.38], [-7.09, 3.5, 41.65], [-9.35, 0.41, 41.57], [-9.19, 2.69, 41.57], [-3.86, 5.73, 39.67], [-3.77, 3.46, 39.68], [-6.01, 0.41, 39.65], [-9.24, 0.41, 37.82], [-7.02, 3.46, 37.81], [-7.1, 5.74, 37.8], [-6.01, 2.69, 35.92], [-6.09, 0.42, 35.92], [-3.86, 3.45, 35.91], [-7.09, 3.45, 34.07], [-9.31, 0.41, 34.07], [-9.23, 2.69, 34.06], [-3.87, 5.73, 32.19], [-3.8, 3.46, 32.18], [-6.01, 0.41, 32.17], [-9.26, 0.42, 30.31], [-6.75, 3.67, 30.35], [-7.08, 5.93, 30.25], [-6.12, 3.04, 28.26], [-6.08, 0.78, 28.42], [-4.03, 3.92, 27.77], [-7.71, 4.21, 27.11], [-8.79, 1.12, 25.75], [-9.59, 3.19, 26.2], [-12.3, 2.23, 43.06], [-0.03, 0.41, 43.9], [-10.4, 3.37, 43.38], [-0.63, 3.5, 41.65], [-2.89, 0.41, 41.57], [-2.74, 2.69, 41.57], [-10.32, 5.73, 39.67], [-10.23, 3.46, 39.68], [-12.46, 0.41, 39.65], [-2.78, 0.41, 37.82], [-0.57, 3.46, 37.81], [-0.64, 5.74, 37.8], [-12.46, 2.69, 35.92], [-12.54, 0.42, 35.92], [-10.32, 3.45, 35.91], [-0.64, 3.45, 34.07], [-2.86, 0.41, 34.07], [-2.78, 2.69, 34.06], [-10.32, 5.73, 32.19], [-10.25, 3.46, 32.18], [-12.46, 0.41, 32.17], [-2.75, 0.29, 30.31], [-0.8, 3.24, 30.21], [-0.65, 5.51, 30.42], [-12.74, 2.31, 28.38], [-12.49, 0.05, 28.53], [-10.69, 3.21, 28.19], [-0.82, 2.3, 26.31], [-4.39, 1.33, 25.54], [-2.97, 3.07, 25.94]], "relaxed_positions_A": [[-8.61, 5.62, 7.23], [-6.46, 4.4, 6.5], [-6.46, 3.06, 8.76], [-8.61, 1.53, 8.87], [-8.61, 6.07, 11.01], [-6.45, 4.55, 10.97], [-6.45, 3.04, 13.14], [-8.61, 1.52, 13.14], [-8.61, 0.0, 15.29], [-6.45, 4.56, 15.29], [-6.45, 3.04, 17.44], [-8.61, 1.52, 17.44], [-8.63, 6.08, 19.58], [-6.47, 4.6, 19.53], [-6.46, 3.18, 21.73], [-8.56, 1.54, 21.71], [-8.47, 6.02, 23.76], [-6.42, 4.45, 23.95], [-4.31, 5.62, 7.23], [-2.15, 4.4, 6.5], [-2.15, 3.06, 8.76], [-4.31, 1.53, 8.87], [-4.3, 6.07, 11.01], [-2.15, 4.55, 10.97], [-2.15, 3.04, 13.14], [-4.3, 1.52, 13.14], [-4.3, 0.0, 15.29], [-2.15, 4.56, 15.29], [-2.15, 3.04, 17.44], [-4.3, 1.52, 17.44], [-4.29, 6.05, 19.55], [-2.12, 4.55, 19.61], [-2.17, 3.02, 21.77], [-4.34, 1.6, 21.59], [-4.5, 0.02, 23.62], [-2.33, 4.6, 23.9], [-0.01, 5.62, 7.23], [-10.76, 4.4, 6.5], [-10.76, 3.06, 8.76], [-0.0, 1.53, 8.87], [-12.91, 6.07, 11.01], [-10.76, 4.55, 10.97], [-10.76, 3.04, 13.14], [0.0, 1.52, 13.14], [0.0, 0.0, 15.29], [-10.76, 4.56, 15.29], [-10.76, 3.04, 17.44], [0.0, 1.52, 17.44], [-12.89, 0.01, 19.61], [-10.77, 4.53, 19.65], [-10.71, 3.0, 21.84], [-12.9, 1.47, 21.86], [-12.89, 5.66, 23.67], [-10.63, 4.45, 24.07], [-5.85, 2.23, 43.03], [-6.48, 0.41, 43.87], [-3.94, 3.37, 43.35], [-7.09, 3.49, 41.62], [-9.34, 0.41, 41.54], [-9.19, 2.69, 41.54], [-3.86, 5.73, 39.64], [-3.77, 3.45, 39.65], [-6.0, 0.4, 39.63], [-9.23, 0.4, 37.79], [-7.02, 3.46, 37.78], [-7.09, 5.73, 37.77], [-6.0, 2.69, 35.9], [-6.08, 0.41, 35.89], [-3.86, 3.44, 35.88], [-7.09, 3.44, 34.04], [-9.31, 0.41, 34.04], [-9.23, 2.68, 34.03], [-3.87, 5.73, 32.16], [-3.79, 3.45, 32.15], [-6.0, 0.4, 32.15], [-9.26, 0.42, 30.29], [-6.76, 3.66, 30.35], [-7.08, 5.91, 30.22], [-6.13, 3.03, 28.25], [-6.07, 0.77, 28.42], [-4.04, 3.92, 27.77], [-7.73, 4.21, 27.12], [-8.8, 1.12, 25.77], [-9.6, 3.2, 26.19], [-12.3, 2.23, 43.03], [-0.03, 0.41, 43.87], [-10.4, 3.37, 43.35], [-0.63, 3.49, 41.62], [-2.89, 0.41, 41.54], [-2.73, 2.69, 41.54], [-10.31, 5.73, 39.64], [-10.22, 3.45, 39.65], [-12.46, 0.4, 39.63], [-2.78, 0.4, 37.79], [-0.56, 3.46, 37.78], [-0.64, 5.73, 37.77], [-12.46, 2.69, 35.9], [-12.54, 0.41, 35.89], [-10.31, 3.44, 35.88], [-0.63, 3.44, 34.04], [-2.85, 0.41, 34.04], [-2.77, 2.68, 34.03], [-10.32, 5.73, 32.16], [-10.25, 3.45, 32.15], [-12.46, 0.4, 32.15], [-2.75, 0.3, 30.29], [-0.79, 3.23, 30.21], [-0.65, 5.51, 30.4], [-12.74, 2.31, 28.38], [-12.47, 0.05, 28.51], [-10.69, 3.22, 28.2], [-0.83, 2.31, 26.32], [-4.39, 1.32, 25.55], [-2.99, 3.07, 25.93]], "largest_force_eV_per_A": 0.021}, "notes_on_the_results": {"warnings": ["The joined cell has rearranged, moving an atom of Cl in ZnCl₂ by 2.1 Å, and another search could end elsewhere."]}, "run_times": ["structure search with the learned potential PET-MAD and D3 (114 atoms): 206 s on 16 vCPUs (Intel Xeon).", "r²SCAN+rVV10 potentials and edges of a bulk crystal in our DFT code, 2 runs (2 to 12 atoms): 4 to 7 s each on 16 vCPUs (AMD EPYC).", "HSE06 band edges of a bulk crystal in our DFT code, 2 runs (2 to 12 atoms): 11 to 26 s each on 16 vCPUs (AMD EPYC, Intel Xeon).", "r²SCAN+rVV10 relaxation of a slab in our DFT code, 5 runs (54 to 114 atoms): 52 to 461 s each on 16 vCPUs (Intel Xeon).", "r²SCAN+rVV10 single point of a slab in our DFT code, 5 runs (54 to 114 atoms): 20 to 157 s each on 16 vCPUs (AMD EPYC, Intel Xeon)."]}